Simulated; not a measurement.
{"material": "I4₁/amd Mg₂NF(001) on P4₂/mnm GeO₂(100)", "family": "junctions of semiconductors and insulators", "design": {"substrate": "GeO2", "film": "Mg2NF", "fit": 1}, "method": "One abrupt interface between two stoichiometric slabs in vacuum, at 0 K, with the film strained to the substrate. Indices are on the axes of each space group's standard setting. Each crystal was relaxed beforehand in r²SCAN+rVV10 in VASP. The learned potential PET-MAD ranked its faces and endings, and with D3 chose the arrangement, and but for magnetic metals and some other magnets set the film's thinning and inner displacements and each slab's far face, which DFT holds as they are. r²SCAN+rVV10 in our DFT code (PAW, 480 eV, dipole correction) relaxed up to 6 Å on each side of the interface, and the same atoms of each slab alone, for up to three pairs of endings. The values are those of the pair with the highest work of separation less the cost of its two cuts, which is the potential's less what the bare slabs gain in DFT. Band edges are those of the unstrained bulk crystals in HSE06, plus any spin–orbit shift from r²SCAN in VASP, lined up by the atoms' potentials in each slab's middle, and followed to the interface along any field there.", "check_against_measurements": {"summary": "The valence offsets were compared with published measurements on 103 pairs, whatever face was measured, and the conduction offsets on 40, many of them derived from measured gaps. They were 0.91 and 0.93 eV off (root mean square). Half of the valence offsets were within 0.38 eV, but 19 missed by over 1 eV, and the worst by 3.9 eV. Sorted afterwards, those with a face that is said to be made neutral by a partly filled plane, or with a warning of a field, did no better than predicting no change, and those with a gap of over 6 eV were about 1.2 eV off. The work and the dipole are unchecked. About a fifth of the library was added after this comparison: most of its magnets, ordered alloys and semimetals, every crystal of over 24 atoms, and those with Pr, Nd or a noble gas.", "properties": {"valence offset": {"bar": "missed, with a mean error in a change of 0.92 eV, against a bar of 0.35 and 1.76 for predicting no change", "least_change_taken_as_resolved": "0.95 eV"}, "conduction offset": {"bar": "missed, with a mean error in a change of 0.70 eV, against a bar of 0.35 and 1.42 for predicting no change", "least_change_taken_as_resolved": "0.95 eV"}}}, "known_limit": "Our DFT code often warns that a k-mesh, which is shifted off Γ, lacks the crystal's symmetry. For 107 bulk crystals with that warning, the HSE06 gaps were within 0.1 eV of VASP's. Its effect on the slabs is untested.", "warnings": ["Nothing tests how far the two crystals would react in time, or whether this interface could be grown. Other faces, endings or oxygen contents can give very different values."], "caution": "Some of these results are doubtful; see the notes after them.", "substrate": {"formula": "GeO2", "space_group": "P4_2/mnm", "lattice_lengths_A": [4.4, 4.4, 2.875], "face": "(100)", "cells_in_the_ending": 1, "outer_planes_before_relaxing": "O, Ge at 0.9 Å, O at 1.7 Å, O at 2.2 Å", "on_the_relaxed_bare_face": "each element's outermost atom lies at a depth of 0.0 Å for O and 1.0 Å for Ge", "hse06_gap_eV": 3.75, "r2scan_rvv10_gap_without_spin_orbit_coupling_eV": 2.51, "spin_orbit_coupling_included": true, "bare_ionisation_energy_eV": 9.57, "bare_electron_affinity_eV": 5.82}, "film": {"formula": "Mg2NF", "space_group": "I4_1/amd", "lattice_lengths_A": [4.156, 4.156, 9.986], "face": "(001)", "cells_in_the_ending": 1, "outer_planes_before_relaxing": "Mg, NF at 0.4 Å, Mg at 0.7 Å, Mg at 2.5 Å", "on_the_relaxed_bare_face": "each element's outermost atom lies at a depth of 0.0 Å for Mg, 0.0 Å for F and 0.4 Å for N", "note": "The lattice lengths are the unstrained crystal's, and the bare levels the strained film's.", "hse06_gap_eV": 3.67, "r2scan_rvv10_gap_without_spin_orbit_coupling_eV": 2.93, "spin_orbit_coupling_included": false, "bare_ionisation_energy_eV": 4.74, "bare_electron_affinity_eV": 1.07}, "fit": "3 cells of Mg₂NF(001) on 4 of GeO₂(100), with [110] along [001], in 50.6 Å² and 192 atoms; the film is strained by −0.2% and −2.2% in the plane and +1.1% along its normal", "values": {"valence_offset_eV": 3.43, "conduction_offset_eV": 3.35, "work_of_separation_J_per_m2": 0.8, "shortest_distance_across_A": 2.01, "interface_dipole_eV": -1.4, "alignment": "staggered (type II), with the lower conduction edge in GeO₂ and the higher valence edge in Mg₂NF"}, "standard_errors": {"valence_offset_eV": 0.2, "conduction_offset_eV": 0.2, "interface_dipole_eV": 0.2}, "definitions": {"valence_offset_eV": "The film's valence edge less the substrate's.", "conduction_offset_eV": "The film's conduction edge less the substrate's.", "work_of_separation_J_per_m2": "The energy to part the interface into two relaxed slabs, with the film still strained.", "shortest_distance_across_A": "The shortest distance between an atom of the substrate and one of the film.", "interface_dipole_eV": "How far joining raises the film's levels against the substrate's, from where a common vacuum level puts them.", "standard_errors": "Rough allowances for tied endings, a field in a slab, charge in r²SCAN's bands or a semimetal's gap on the k-mesh. They aren't statistical, and leave out the method's own error."}, "search": ["the learned potential PET-MAD, with D3's dispersion, relaxed 32 placings, and has a work of separation of 1.01 J/m² for this one", "GeO₂ ends, before relaxing and in one cell of its face, in O, Ge at 0.9 Å, O at 1.7 Å, O at 2.2 Å", "Mg₂NF ends, before relaxing and in one cell of its face, in Mg, NF at 0.4 Å, Mg at 0.7 Å, Mg at 2.5 Å"], "other_endings": [], "bonding": "shortest distance across 2.01 Å (Mg–O, the film's atom first); contacts within 1.17 times their covalent radii and 0.7 Å of both atoms' shortest: Mg–O 7.9 per nm² at 2.01–2.38 Å", "structure": {"cell_A": [[-5.751, 0.0, 0.0], [-2.875, -8.799, 0.0], [0.0, 0.0, 51.2]], "symbols": "O Ge O O Ge O O Ge O O Ge O O Ge O O Ge O O Ge O O Ge O O Ge O O Ge O O Ge O O Ge O O Ge O O Ge O O Ge O O Ge O O Ge O O Ge O O Ge O O Ge O O Ge O O Ge O O Ge O O Ge O O Ge O O Ge O O Ge O O Ge O O Ge O O Ge O O Ge O O Ge O Mg N F Mg Mg N F Mg Mg N F Mg Mg N F Mg Mg N F Mg Mg N F Mg Mg N F Mg Mg N F Mg Mg N F Mg Mg N F Mg Mg N F Mg Mg N F Mg Mg N F Mg Mg N F Mg Mg N F Mg Mg N F Mg Mg N F Mg Mg N F Mg Mg N F Mg Mg N F Mg Mg N F Mg Mg N F Mg Mg N F Mg Mg N F Mg", "substrate_atoms": 96, "positions_from_the_learned_potential_A": [[-5.75, -2.8, 6.72], [-4.31, -2.27, 7.69], [-5.75, -1.2, 8.47], [-4.31, -3.48, 9.08], [-5.75, -4.4, 9.89], [-4.31, -0.85, 10.74], [-5.75, -3.05, 11.25], [-4.31, -2.2, 12.1], [-5.75, -1.34, 12.95], [-4.31, -3.54, 13.44], [-5.75, -4.4, 14.3], [-4.31, -0.86, 15.15], [-5.75, -3.06, 15.64], [-4.31, -2.2, 16.5], [-5.75, -1.34, 17.35], [-4.31, -3.54, 17.84], [-5.75, -4.4, 18.7], [-4.31, -0.83, 19.58], [-5.74, -3.06, 20.08], [-4.32, -2.18, 20.87], [-5.75, -1.28, 21.73], [-4.32, -3.37, 22.37], [-5.74, -4.43, 23.11], [-4.31, -0.7, 24.03], [-2.88, -2.8, 6.72], [-1.44, -2.27, 7.69], [-2.88, -1.2, 8.47], [-1.44, -3.48, 9.08], [-2.88, -4.4, 9.89], [-1.44, -0.85, 10.74], [-2.88, -3.05, 11.25], [-1.44, -2.2, 12.1], [-2.88, -1.34, 12.95], [-1.44, -3.54, 13.44], [-2.88, -4.4, 14.3], [-1.44, -0.86, 15.15], [-2.88, -3.06, 15.64], [-1.44, -2.2, 16.5], [-2.88, -1.34, 17.35], [-1.44, -3.54, 17.84], [-2.88, -4.4, 18.7], [-1.44, -0.84, 19.58], [-2.88, -3.06, 20.08], [-1.43, -2.19, 20.86], [-2.87, -1.29, 21.73], [-1.43, -3.4, 22.29], [-2.88, -4.39, 23.07], [-1.44, -0.63, 24.08], [-5.75, -7.2, 6.72], [-4.31, -6.67, 7.69], [-5.75, -5.6, 8.47], [-4.31, -7.88, 9.08], [-5.75, -8.8, 9.89], [-4.31, -5.25, 10.74], [-5.75, -7.45, 11.25], [-4.31, -6.6, 12.1], [-5.75, -5.74, 12.95], [-4.31, -7.94, 13.44], [-2.88, 0.0, 14.3], [-4.31, -5.26, 15.15], [-5.75, -7.46, 15.64], [-4.31, -6.6, 16.5], [-5.75, -5.74, 17.35], [-4.31, -7.94, 17.84], [-2.88, 0.0, 18.7], [-4.31, -5.24, 19.6], [-5.75, -7.46, 20.11], [-4.31, -6.58, 20.9], [-5.76, -5.69, 21.8], [-4.32, -7.79, 22.37], [-2.87, -0.09, 23.06], [-4.28, -4.99, 24.11], [-2.88, -7.2, 6.72], [-7.19, -6.67, 7.69], [-2.88, -5.6, 8.47], [-7.19, -7.88, 9.08], [-2.88, -8.8, 9.89], [-7.19, -5.25, 10.74], [-2.88, -7.45, 11.25], [-7.19, -6.6, 12.1], [-2.88, -5.74, 12.95], [-7.19, -7.94, 13.44], [0.0, 0.0, 14.3], [-7.19, -5.26, 15.15], [-2.88, -7.46, 15.64], [-7.19, -6.6, 16.5], [-2.88, -5.74, 17.35], [-7.19, -7.94, 17.84], [0.0, 0.0, 18.7], [-7.19, -5.24, 19.59], [-2.88, -7.46, 20.11], [-7.19, -6.58, 20.9], [-2.86, -5.69, 21.79], [-7.18, -7.79, 22.39], [-5.76, -0.06, 23.09], [-7.2, -4.74, 24.2], [-5.75, -5.02, 44.48], [-1.43, -3.56, 44.09], [-7.18, -6.49, 44.46], [-2.87, -5.02, 43.83], [-1.43, -3.55, 41.99], [-2.87, -5.02, 41.6], [-5.74, -5.02, 41.53], [-4.31, -3.55, 41.19], [-2.87, -5.02, 39.46], [-7.18, -6.49, 39.07], [-1.43, -3.55, 39.07], [-5.74, -5.02, 38.68], [-7.18, -6.49, 36.93], [-5.74, -5.02, 36.54], [-2.87, -5.02, 36.54], [-4.31, -6.49, 36.16], [-5.74, -5.02, 34.41], [-1.43, -3.55, 34.02], [-7.18, -6.49, 34.02], [-2.87, -5.02, 33.64], [-1.43, -3.55, 31.88], [-2.87, -5.02, 31.5], [-5.74, -5.02, 31.49], [-4.31, -3.55, 31.11], [-2.87, -5.02, 29.32], [-7.18, -6.51, 29.0], [-1.43, -3.56, 29.12], [-5.74, -5.03, 28.67], [-7.15, -6.5, 26.8], [-5.73, -5.03, 26.64], [-2.86, -5.02, 26.64], [-4.28, -6.37, 26.02], [-2.87, -7.95, 44.48], [-4.31, -6.49, 44.09], [-1.43, -0.62, 44.46], [-5.75, -7.95, 43.83], [-4.31, -6.49, 41.99], [-5.74, -7.95, 41.6], [-2.87, -7.95, 41.53], [-7.18, -6.49, 41.19], [-5.74, -7.95, 39.46], [-1.43, -0.62, 39.07], [-4.31, -6.49, 39.07], [-2.87, -7.95, 38.68], [-1.43, -0.62, 36.93], [-2.87, -7.95, 36.54], [-5.74, -7.95, 36.54], [-4.31, -0.62, 36.16], [-2.87, -7.95, 34.41], [-4.3, -6.49, 34.02], [-1.43, -0.62, 34.02], [-5.74, -7.95, 33.64], [-4.3, -6.49, 31.88], [-5.74, -7.95, 31.5], [-2.87, -7.95, 31.49], [-7.18, -6.49, 31.11], [-5.75, -7.97, 29.36], [-1.43, -0.62, 28.98], [-4.3, -6.48, 29.14], [-2.9, -7.96, 28.55], [-1.44, -0.61, 26.51], [-2.87, -7.91, 26.47], [-5.75, -7.91, 26.07], [-4.31, -0.65, 26.04], [-2.87, -2.09, 44.48], [-4.31, -0.62, 44.09], [-4.31, -3.55, 44.46], [-5.75, -2.09, 43.83], [-4.31, -0.62, 41.99], [-5.74, -2.09, 41.6], [-2.87, -2.09, 41.53], [-1.43, -0.62, 41.19], [-5.74, -2.09, 39.46], [-4.3, -3.55, 39.07], [-4.31, -0.62, 39.07], [-2.87, -2.09, 38.68], [-4.3, -3.55, 36.93], [-2.87, -2.09, 36.54], [-5.74, -2.09, 36.54], [-1.43, -3.55, 36.16], [-2.87, -2.09, 34.41], [-4.3, -0.62, 34.02], [-4.31, -3.55, 34.02], [-5.74, -2.09, 33.64], [-4.3, -0.62, 31.88], [-5.74, -2.09, 31.5], [-2.87, -2.09, 31.49], [-1.43, -0.62, 31.11], [-5.74, -2.07, 29.35], [-4.3, -3.53, 29.01], [-4.31, -0.62, 29.03], [-2.84, -2.07, 28.58], [-4.32, -3.54, 26.84], [-2.87, -2.12, 26.5], [-5.75, -2.12, 26.22], [-1.45, -3.63, 26.11]], "relaxed_positions_A": [[-5.75, -2.8, 6.72], [-4.31, -2.27, 7.69], [-5.75, -1.2, 8.47], [-4.31, -3.48, 9.08], [-5.75, -4.4, 9.89], [-4.31, -0.85, 10.74], [-5.75, -3.05, 11.25], [-4.31, -2.2, 12.1], [-5.75, -1.34, 12.95], [-4.31, -3.54, 13.44], [-5.75, -4.4, 14.3], [-4.31, -0.86, 15.15], [-5.75, -3.06, 15.64], [-4.31, -2.2, 16.5], [-5.75, -1.34, 17.35], [-4.31, -3.54, 17.84], [-5.75, -4.4, 18.7], [-4.31, -0.85, 19.54], [-5.74, -3.06, 20.06], [-4.33, -2.18, 20.9], [-5.75, -1.26, 21.73], [-4.32, -3.39, 22.37], [-5.74, -4.46, 23.11], [-4.29, -0.76, 23.99], [-2.88, -2.8, 6.72], [-1.44, -2.27, 7.69], [-2.88, -1.2, 8.47], [-1.44, -3.48, 9.08], [-2.88, -4.4, 9.89], [-1.44, -0.85, 10.74], [-2.88, -3.05, 11.25], [-1.44, -2.2, 12.1], [-2.88, -1.34, 12.95], [-1.44, -3.54, 13.44], [-2.88, -4.4, 14.3], [-1.44, -0.86, 15.15], [-2.88, -3.06, 15.64], [-1.44, -2.2, 16.5], [-2.88, -1.34, 17.35], [-1.44, -3.54, 17.84], [-2.88, -4.4, 18.7], [-1.44, -0.86, 19.54], [-2.89, -3.06, 20.07], [-1.43, -2.19, 20.89], [-2.87, -1.28, 21.69], [-1.43, -3.41, 22.29], [-2.88, -4.42, 23.07], [-1.48, -0.7, 24.06], [-5.75, -7.2, 6.72], [-4.31, -6.67, 7.69], [-5.75, -5.6, 8.47], [-4.31, -7.88, 9.08], [-5.75, -8.8, 9.89], [-4.31, -5.25, 10.74], [-5.75, -7.45, 11.25], [-4.31, -6.6, 12.1], [-5.75, -5.74, 12.95], [-4.31, -7.94, 13.44], [-2.88, 0.0, 14.3], [-4.31, -5.26, 15.15], [-5.75, -7.46, 15.64], [-4.31, -6.6, 16.5], [-5.75, -5.74, 17.35], [-4.31, -7.94, 17.84], [-2.88, 0.0, 18.7], [-4.31, -5.26, 19.56], [-5.75, -7.47, 20.09], [-4.31, -6.6, 20.92], [-5.76, -5.68, 21.75], [-4.33, -7.79, 22.37], [-2.87, -0.1, 23.06], [-4.28, -5.11, 24.04], [-2.88, -7.2, 6.72], [-7.19, -6.67, 7.69], [-2.88, -5.6, 8.47], [-7.19, -7.88, 9.08], [-2.88, -8.8, 9.89], [-7.19, -5.25, 10.74], [-2.88, -7.45, 11.25], [-7.19, -6.6, 12.1], [-2.88, -5.74, 12.95], [-7.19, -7.94, 13.44], [0.0, 0.0, 14.3], [-7.19, -5.26, 15.15], [-2.88, -7.46, 15.64], [-7.19, -6.6, 16.5], [-2.88, -5.74, 17.35], [-7.19, -7.94, 17.84], [0.0, 0.0, 18.7], [-7.19, -5.26, 19.55], [-2.88, -7.47, 20.08], [-7.19, -6.6, 20.91], [-2.86, -5.69, 21.74], [-7.17, -7.79, 22.39], [-5.76, -0.04, 23.17], [-7.21, -4.82, 24.17], [-5.75, -5.04, 44.45], [-1.44, -3.57, 44.07], [-7.19, -6.5, 44.44], [-2.87, -5.04, 43.81], [-1.43, -3.57, 41.97], [-2.87, -5.04, 41.57], [-5.75, -5.04, 41.5], [-4.31, -3.57, 41.16], [-2.87, -5.04, 39.43], [-7.18, -6.5, 39.05], [-1.43, -3.57, 39.04], [-5.75, -5.04, 38.66], [-7.18, -6.5, 36.9], [-5.75, -5.04, 36.52], [-2.87, -5.04, 36.52], [-4.31, -6.5, 36.13], [-5.75, -5.04, 34.38], [-1.43, -3.57, 34.0], [-7.18, -6.5, 33.99], [-2.87, -5.04, 33.61], [-1.43, -3.57, 31.86], [-2.87, -5.04, 31.47], [-5.75, -5.04, 31.47], [-4.31, -3.57, 31.08], [-2.87, -5.04, 29.3], [-7.19, -6.53, 28.93], [-1.43, -3.57, 29.03], [-5.74, -5.05, 28.62], [-7.15, -6.51, 26.72], [-5.73, -5.04, 26.56], [-2.87, -5.04, 26.55], [-4.28, -6.38, 25.9], [-2.87, -7.97, 44.45], [-4.31, -6.51, 44.07], [-1.43, -0.64, 44.44], [-5.75, -7.97, 43.81], [-4.31, -6.5, 41.97], [-5.75, -7.97, 41.57], [-2.87, -7.97, 41.5], [-7.19, -6.5, 41.16], [-5.75, -7.97, 39.43], [-1.43, -0.64, 39.05], [-4.31, -6.5, 39.04], [-2.87, -7.97, 38.66], [-1.43, -0.64, 36.9], [-2.87, -7.97, 36.52], [-5.75, -7.97, 36.52], [-4.31, -0.64, 36.13], [-2.87, -7.97, 34.38], [-4.31, -6.5, 34.0], [-1.43, -0.64, 33.99], [-5.75, -7.97, 33.61], [-4.31, -6.5, 31.86], [-5.75, -7.97, 31.47], [-2.87, -7.97, 31.47], [-7.18, -6.5, 31.08], [-5.75, -7.98, 29.33], [-1.43, -0.63, 28.92], [-4.31, -6.5, 29.04], [-2.91, -7.97, 28.48], [-1.44, -0.64, 26.43], [-2.87, -7.94, 26.31], [-5.74, -7.93, 25.98], [-4.3, -0.68, 26.0], [-2.87, -2.1, 44.45], [-4.31, -0.64, 44.07], [-4.31, -3.57, 44.44], [-5.75, -2.1, 43.81], [-4.31, -0.64, 41.97], [-5.75, -2.11, 41.57], [-2.87, -2.1, 41.5], [-1.43, -0.64, 41.16], [-5.75, -2.1, 39.43], [-4.31, -3.57, 39.05], [-4.31, -0.64, 39.04], [-2.87, -2.1, 38.66], [-4.31, -3.57, 36.9], [-2.87, -2.1, 36.52], [-5.75, -2.1, 36.52], [-1.43, -3.57, 36.13], [-2.87, -2.1, 34.38], [-4.31, -0.64, 34.0], [-4.31, -3.57, 33.99], [-5.75, -2.1, 33.61], [-4.31, -0.64, 31.86], [-5.75, -2.1, 31.47], [-2.87, -2.1, 31.47], [-1.43, -0.64, 31.08], [-5.74, -2.09, 29.32], [-4.31, -3.55, 28.96], [-4.31, -0.63, 28.89], [-2.84, -2.08, 28.53], [-4.32, -3.57, 26.8], [-2.87, -2.15, 26.45], [-5.75, -2.14, 26.16], [-1.45, -3.64, 26.07]], "largest_force_eV_per_A": 0.044}, "notes_on_the_results": {"warnings": ["The slab of GeO₂ carries a field, by which its levels are put 0.22 eV lower at the interface than in its middle. The values are less sure for that.", "In r²SCAN's narrower gaps the two crystals' bands overlap, so charge that passes between them may make the offsets too small."]}, "run_times": ["structure search with the learned potential PET-MAD and D3 (192 atoms): 514 s on 16 vCPUs (AMD EPYC).", "r²SCAN+rVV10 potentials and edges of a bulk crystal in our DFT code, 2 runs (6 to 8 atoms): 4 s each on 16 vCPUs (AMD EPYC).", "HSE06 band edges of a bulk crystal in our DFT code, 2 runs (6 to 8 atoms): 4 to 5 s each on 16 vCPUs (AMD EPYC).", "r²SCAN+rVV10 relaxation of a slab in our DFT code, 3 runs (96 to 192 atoms): 70 to 766 s each on 16 vCPUs (Intel Xeon).", "r²SCAN+rVV10 single point of a slab in our DFT code, 3 runs (96 to 192 atoms): 73 to 278 s each on 16 vCPUs (Intel Xeon)."]}